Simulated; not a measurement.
{"formula": "Ca5Sb3F", "space_group": "I4/mcm", "property": "Bader charges", "method": {"name": "r²SCAN+rVV10, with Bader's analysis of the density", "program": "our DFT code", "known_error": "In our tests on over 100 crystals, our DFT code's and VASP's mean charges of an element differed by 0.01 e in the median, and by about 0.3 e at most, in perchlorates, where our DFT code's match a calculation with all the electrons."}, "notes": ["Sites are numbered by element in the order of the structure's list, and are given only where an element's atoms differ by 0.05 e or more.", "A Bader charge is not an oxidation state: in a salt it's usually smaller, and in an alloy it also counts how the atoms share the space.", "Our own script averages the atoms' charges, and gives any maximum of the density on a bond between two like atoms of a non-metal or metalloid to those atoms.", "The values leave out spin–orbit coupling.", "The remaining notes are on the crystal's structure and ground state.", "Without spin–orbit coupling, a narrow gap in r²SCAN+rVV10 of a compound of Sb, Te, Hg or Tl can be too wide as well as too narrow.", "With spin–orbit coupling a gap in r²SCAN+rVV10 is usually too narrow, so it needn't be nearer the real one than the gap without."], "structure": {"cell": {"a": 8.442, "c": 13.827}, "sites": [["Ca", "4c", 0, 0, 0], ["Ca", "16l", 0.148, 0.648, 0.1411], ["Sb", "4a", 0, 0, 0.25], ["Sb", "8h", 0.3438, 0.8438, 0], ["F", "4b", 0, 0.5, 0.25]], "relaxed_in": "r²SCAN+rVV10", "starting_structure": "a guess, made by putting other elements into another crystal's structure, and relaxing or resizing it with learned potentials"}, "values": {"mean_charges_e": {"Ca": 1.42, "Sb": -2.06, "F": -0.9}, "charges_of_unlike_sites_e": {"Sb1": -2.12, "Sb2": -2.03}, "mean_basin_volumes_Å3": {"Ca": 15.2, "Sb": 51.7, "F": 15.5}}, "ground_state": {"method": "r²SCAN+rVV10", "program": "our DFT code", "energy_above_hull_meV_per_atom": 0, "magnetic_order": "none"}, "run_times": {"this_property": ["Our DFT code, r²SCAN+rVV10 single point with Bader charges (18 atoms, 75 k-points): 39 s on 4 vCPUs (AMD EPYC)."]}}